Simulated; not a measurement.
{"property": "nucleation of a metal on a surface: a small cluster, flat against heaped", "metal": "Al", "atoms": 6, "substrate": "Mo(110)", "series": ["Al clusters on Mo(110), by the number of atoms", "Clusters of 6 atoms on Mo(110), by the metal", "Clusters of 6 Al atoms, by the substrate"], "slab": "The slab was cut from the bulk crystal, and its lowest 48 atoms are held. Its cell has 96 atoms.", "method": "Plane-wave PAW DFT, with a dipole correction, a 3×3 k-mesh and 0.15 eV of Gaussian smearing, from which the energies are extrapolated to none. r²SCAN+rVV10 (cutoff 450 eV) chose the structures. RPBE (420 eV) and PBEsol (420 eV) relaxed those again wherever they give a value, with no wider search. Each of these has its own lattice constant. In the DFT code each final energy had a search for lower electronic states with collinear spins, which doesn't try every magnetic order. There is no spin–orbit, zero-point or thermal term, and no vibrations were calculated. The free atom is in each method's lowest state, which needn't be the real atom's.", "search": "The learned potentials PET-MAD-S v1.6.0 and PET-OMat-S v1.0.0 (with D3) relaxed 200 random, grown and altered starts, and any that split or came within 4.3 Å of its periodic image was dropped. r²SCAN+rVV10 at 450 eV on a 2×2 k-mesh shifted off Γ began to relax 19 of their low structures, and went on with 7, of which 4 had the full settings. A potential also chose some of the relaxations' steps, but every structure here ends on DFT's own forces (at most 0.06 eV/Å, or 0.08 in the other relaxed methods).", "definitions": "A cluster is heaped if an atom sits on top of others, or stands over 1.2 Å above one and clearly further from the slab, so an upright one counts. Any other is called flat, and can be tilted, puckered or even three-dimensional. Either may be a saddle. One under which a bond of the slab has parted counts apart, as reacted. Reactions, alloying and defects weren't searched for. But for their difference, the energies are of the lower of flat and heaped, and a positive binding is a gain.", "known_errors": "This method missed our own marks against measurements. In r²SCAN+rVV10, dimers' binding on metals had a median error of 47% (0.09 eV; always guessing the measured median gives 34%), too strong in 6 of 14, with the right sign in 10 of 11 changes over 0.1 eV. Lone atoms' binding, nearly all on metals, had a median error of 26% (0.53 eV; always guessing the measured median gives 15%), too strong in 21 of 26, with the right sign in 48 of 62 changes over 0.1 eV. Whether the flat cluster of six is the lower gave the observed wetting in 50 of 59 pairs, and wrongly said 'wets' in 9 and 'does not wet' in 0, while guessing that metals alone are wetted gets 50. No nitride, silica or passivated face was among these. A search of twice the effort from another seed, on 25 random pairs of this sort, ended over 0.1 eV lower for 8 of 129 structures and as much higher for 1 (by at most 1.2 eV, or 11% of that one's binding against free atoms). It found 6 forms that the first hadn't, and missed 3. With a denser mesh (and a metal one layer thicker) or a wider sheet, the binding per atom of 12 clusters of four against free atoms moved by at most 0.09 eV (2%). Heaped less flat moved by at most 0.11 eV (10% of its mean size), but for one case whose new search missed the lowest heap, by 2.0 eV.", "energies_eV": {"heaped less flat, for the whole cluster (positive if flat is lower)": {"r²SCAN+rVV10": 1.15, "RPBE": 0.92, "PBEsol": 1.14}, "binding per atom, against lone adatoms": {"r²SCAN+rVV10": 0.34, "RPBE": 0.3, "PBEsol": 0.33}, "binding of the last atom, against a lone adatom": {"r²SCAN+rVV10": 0.44, "RPBE": 0.37, "PBEsol": 0.41}, "energy per atom over the bulk metal": {"r²SCAN+rVV10": -0.81, "RPBE": -0.68, "PBEsol": -0.74}, "binding per atom, against free atoms": {"r²SCAN+rVV10": 4.55, "RPBE": 3.84, "PBEsol": 4.55}, "binding against two clusters, of 4 and 2 atoms": {"r²SCAN+rVV10": 0.41, "RPBE": 0.36, "PBEsol": 0.41}, "binding against two clusters, of 3 and 3 atoms": {"r²SCAN+rVV10": 0.59, "RPBE": 0.51, "PBEsol": 0.56}}, "agreement_on_the_sign": {"heaped less flat, for the whole cluster (positive if flat is lower)": "all 3 methods agree", "binding per atom, against lone adatoms": "all 3 methods agree"}, "structures_in_r²SCAN+rVV10": {"surface_cell_ang": [[10.89, -7.7], [7.26, 10.27]], "flat": {"shape": "planar", "raised_atoms": 0, "distances_between_neighbours_ang": [2.68, 2.68, 2.73, 2.73, 2.73, 2.74, 2.78, 3.11, 3.11], "each_atom's_nearest_in_the_slab_ang": ["Mo 2.65, Mo 2.66, Mo 2.95", "Mo 2.61, Mo 2.62, Mo 2.98", "Mo 2.64, Mo 2.64, Mo 2.94, Mo 2.96", "Mo 2.65, Mo 2.66, Mo 2.95", "Mo 2.61, Mo 2.62, Mo 2.98", "Mo 2.64, Mo 2.64, Mo 2.94, Mo 2.96"], "heights_over_the_clean_slab's_highest_atom_but_H_ang": [2.12, 2.12, 2.05, 2.12, 2.12, 2.05], "largest_move_of_a_slab_atom_but_H_ang": 0.13, "bader_charge_e": 2.34, "atoms'_Hirshfeld_moments_muB": [0.0, 0.0, 0.0, 0.0, 0.0, 0.0], "moment_of_the_cell_muB": 0.0, "work_function_eV": 4.55, "binding_within_the_cluster_lifted_off_and_frozen_eV": 10.96, "binding_of_that_frozen_cluster_to_the_slab_eV": 16.34, "distance_to_its_periodic_image_ang": 6.8, "atoms_from_its_middle_ang": ["Al -0.50 1.30 0.02", "Al -3.18 1.28 0.02", "Al -2.23 -1.28 -0.05", "Al 0.50 -1.30 0.02", "Al 3.18 -1.28 0.02", "Al 2.23 1.28 -0.05"], "nearest_slab_atoms_ang": ["Mo -4.10 -0.08 -2.00", "Mo 4.10 0.08 -2.00", "Mo 2.19 -2.62 -2.01", "Mo -2.19 2.62 -2.00", "Mo 1.34 -0.02 -2.16", "Mo -1.33 0.02 -2.16", "Mo 3.21 2.61 -2.11", "Mo -3.21 -2.61 -2.11", "Mo -0.52 -2.62 -2.04", "Mo 0.52 2.62 -2.04", "Mo 4.96 -2.55 -2.01", "Mo -4.96 2.55 -2.01"]}, "heaped": {"shape": "three-dimensional", "raised_atoms": 1, "distances_between_neighbours_ang": [2.56, 2.56, 2.69, 2.69, 2.8, 2.8, 2.8, 2.83, 2.86], "each_atom's_nearest_in_the_slab_ang": ["Mo 2.52, Mo 2.73", "Mo 2.52, Mo 2.74", "Mo 2.66, Mo 2.68, Mo 2.96, Mo 3.05", "Mo 3.73", "Mo 2.65, Mo 2.65, Mo 2.93", "Mo 2.55, Mo 2.59, Mo 2.92"], "heights_over_the_clean_slab's_highest_atom_but_H_ang": [2.07, 2.07, 2.14, 3.81, 2.13, 2.01], "largest_move_of_a_slab_atom_but_H_ang": 0.14, "atoms'_Hirshfeld_moments_muB": [0.0, 0.0, 0.0, 0.0, 0.0, 0.0], "moment_of_the_cell_muB": 0.0, "work_function_eV": 4.47, "binding_within_the_cluster_lifted_off_and_frozen_eV": 10.68, "binding_of_that_frozen_cluster_to_the_slab_eV": 15.47, "distance_to_its_periodic_image_ang": 7.1, "atoms_from_its_middle_ang": ["Al -0.32 -1.74 -0.30", "Al 1.84 1.33 -0.30", "Al -0.97 1.04 -0.23", "Al 0.75 -0.20 1.44", "Al 2.46 -1.40 -0.24", "Al -3.76 0.99 -0.36"], "nearest_slab_atoms_ang": ["Mo -1.09 -2.87 -2.42", "Mo 2.65 2.42 -2.43", "Mo -4.71 -0.26 -2.37", "Mo -2.77 2.41 -2.28", "Mo 3.52 -0.15 -2.32", "Mo 1.63 -2.84 -2.32", "Mo -0.08 2.41 -2.34", "Mo -2.01 -0.31 -2.30", "Mo 0.75 -0.21 -2.29", "Mo -5.54 2.34 -2.27", "Mo 4.35 -2.74 -2.25"]}}, "lone_adatom": {"binding_against_the_free_atom_eV": {"r²SCAN+rVV10": 4.21, "RPBE": 3.54, "PBEsol": 4.22}, "in_r²SCAN+rVV10": {"each_atom's_nearest_in_the_slab_ang": ["Mo 2.54, Mo 2.54, Mo 2.88, Mo 2.88"], "heights_over_the_clean_slab's_highest_atom_but_H_ang": [1.93], "largest_move_of_a_slab_atom_but_H_ang": 0.08, "bader_charge_e": 0.57, "atoms'_Hirshfeld_moments_muB": [0.0], "moment_of_the_cell_muB": 0.0, "work_function_eV": 4.64}}, "free_atom's_unpaired_electrons": {"r²SCAN+rVV10": 1.0, "RPBE": 1.0, "PBEsol": 1.0}, "bulk_metal_cohesive_energy_eV": {"r²SCAN+rVV10": 3.74, "RPBE": 3.16, "PBEsol": 3.81}, "clean_slab_in_r²SCAN+rVV10": {"work_function_eV": 4.75}, "other_runs": "Those of the lone adatom, the clean slab and the other references are in this pair's record of two atoms, and each smaller cluster's in its own.", "run_times": ["search for a cluster's structures on the learned potential PET-MAD-S v1.6.0 (102 atoms): 290 s on 8 vCPUs (Intel Xeon).", "search for a cluster's structures on the learned potential PET-OMat-S v1.0.0 (102 atoms): 226 s on 8 vCPUs (Intel Xeon).", "r²SCAN+rVV10 points of a first look at a cluster (first steps chosen on PET-MAD-S v1.6.0, corrected to them), in the DFT code, 11 runs (102 atoms): 160 to 562 s each on 8 vCPUs (AMD EPYC, AMD EPYC 9755, Intel Xeon).", "r²SCAN+rVV10 points of a first look at a cluster (first steps chosen on PET-OMat-S v1.0.0, corrected to them), in the DFT code, 8 runs (102 atoms): 179 to 661 s each on 8 vCPUs (AMD EPYC, AMD EPYC 9755, Intel Xeon).", "r²SCAN+rVV10 points that relax a cluster (first steps chosen on PET-MAD-S v1.6.0, corrected to them), in the DFT code, 4 runs (102 atoms): 152 to 247 s each on 8 vCPUs (AMD EPYC 9755, Intel Xeon).", "r²SCAN+rVV10 points that relax a cluster, with the search for lower states (first steps chosen on PET-MAD-S v1.6.0, corrected to them), in the DFT code, 3 runs (102 atoms): 362 to 1,120 s each on 32 vCPUs (AMD EPYC, AMD EPYC 9755).", "r²SCAN+rVV10 points that relax a cluster, with the search for lower states (first steps chosen on PET-OMat-S v1.0.0, corrected to them), in the DFT code (102 atoms): 871 s on 32 vCPUs (Intel Xeon).", "RPBE points that relax a cluster, with the search for lower states (first steps chosen on PET-MAD-S v1.6.0, corrected to them), in the DFT code, 2 runs (102 atoms): 194 to 362 s each on 32 vCPUs (AMD EPYC, AMD EPYC 9755).", "PBEsol points that relax a cluster, with the search for lower states (first steps chosen on PET-MAD-S v1.6.0, corrected to them), in the DFT code, 2 runs (102 atoms): 415 to 1,607 s each on 32 vCPUs (AMD EPYC 9755, Intel Xeon).", "r²SCAN+rVV10 single points of a cluster lifted off its slab, with the search for lower states, in the DFT code, 2 runs (6 atoms): 144 to 241 s each on 8 vCPUs (AMD EPYC 9755)."]}